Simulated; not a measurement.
{"formula": "Li2S·5H2O", "space_group": "Cmcm", "property": "band gap", "method": {"name": "HSE06, without phonons or spin–orbit coupling, but for the values that name the coupling", "program": "dft", "known_error": "In our tests on crystals other than halides to which it gave 4 to 6 eV, HSE06 missed 14 measured band gaps by 0.4 eV on average, nearly always too narrow, and 28 edges of absorption by as much, either way."}, "notes": ["Coordinates of k are in the reciprocal axes of the conventional cell."], "values": {"band_gap_eV": 5.36, "gap_type": "indirect, but nearly direct", "valence_top_at": "zone-boundary point k = (0, 1, 0)", "conduction_bottom_at": "Γ", "least_direct_gap_eV": 5.38, "least_direct_gap_at": "Γ", "band_gap_with_spin_orbit_eV": 5.36}, "structure": {"cell": {"a": 6.028, "b": 11.544, "c": 8.246}, "sites": [["Li", "4a", 0, 0, 0], ["Li", "4c", 0, 0.4434, 0.25], ["O", "4c", 0, 0.0767, 0.25], ["O", "16h", 0.2426, 0.391, 0.0801], ["H", "8g", 0.1316, 0.1264, 0.25], ["H", "16h", 0.1723, 0.3664, 0.5221], ["H", "16h", 0.1844, 0.1785, 0.6241], ["S", "4c", 0, 0.6782, 0.25]], "relaxed_in": "r²SCAN+rVV10", "starting_structure": "a guess, made by putting other elements into another crystal's structure, and relaxing or resizing it with learned potentials"}, "ground_state": {"method": "r²SCAN+rVV10", "program": "dft", "energy_above_hull_meV_per_atom": 0, "band_gap_eV": 4.54, "magnetic_order": "none"}, "notes_on_the_results": {"notes": ["Spin–orbit coupling doesn't change the gap in r²SCAN on this structure, and so is taken not to change HSE06's."]}, "run_times": {"this_property": ["HSE06 single point with band energies (36 atoms, 3×3×3 k-mesh, bands at 6 k-points): 8 s on 16 vCPUs (AMD EPYC).", "r²SCAN single point (36 atoms, 45 k-points): 10 s on 4 vCPUs (Intel Xeon).", "r²SCAN single point (36 atoms, 144 k-points): 4 s on 16 vCPUs (AMD EPYC).", "r²SCAN single point with band energies, 3 runs (36 atoms, 45 k-points): from 3 s (bands at 45 k-points) to 4 s (bands at 21 k-points) on 16 vCPUs (AMD EPYC), summing to 10 s.", "r²SCAN+SOC single point with band energies (36 atoms, 45 k-points, with a search for the band edges over many further k-points): 15 s on 16 vCPUs (AMD EPYC).", "Together these used 11 vCPU-minutes.", "Of these, the runs added for a study of the band edges with spin–orbit coupling (methods run: r²SCAN, r²SCAN+SOC) used 8.4 vCPU-minutes.", "A calculation may also rest on runs that weren't added for it."]}}